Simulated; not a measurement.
{"material": "amorphous Si₇₉Al₂₁ oxynitride with 33% N", "family": "silicate, aluminate and oxynitride glasses", "design": {"Al": 21, "Mg": 0, "Sr": 0, "La": 0, "Y": 0, "Sc": 0, "Ta": 0, "Ti": 0, "nitrogen": 33}, "nominal_atomic_percent": {"Si": 30.08, "Al": 8.0, "O": 41.49, "N": 20.44}, "method": "One small cell of this glass, which a learned potential quenched from the melt. r²SCAN in the DFT code relaxed the atoms without spin, in a cell whose volume the potential had set, and HSE06 was run on the result. A gap lies between a cell's highest filled and lowest empty levels at Γ, so tail and defect states count. The formation energy is from the elements' crystals and O₂ and N₂ molecules, with no correction. The quench is many orders of magnitude faster than any real melt's, and the glass has no hydrogen or pores, so a deposited film may be denser or lighter. This composition may crystallise, unmix or lose nitrogen when it is really melted.", "check_against_measurements": "None of these values has been checked against measurements.", "atoms_in_the_cell": {"Al": 6, "N": 16, "O": 33, "Si": 24}, "shows_crystalline_order": false, "formation_energy_ev_per_atom": -2.229, "r2scan_gap_ev": 4.194, "hse06_gap_ev": 5.164, "relaxation": {"converged": true, "steps": 6, "energy_change_ev": -0.103, "largest_force_left_ev_per_angstrom": 0.023}, "structure_from_the_learned_potential": {"cubic_cell_side_angstrom": 10.001, "positions_angstrom": {"Al": [[9.615, 8.691, 7.56], [0.533, 7.471, 5.488], [6.689, 0.929, 0.797], [5.947, 2.869, 6.308], [3.172, 8.287, 9.873], [8.465, 2.603, 4.122]], "N": [[5.446, 4.173, 3.384], [4.72, 4.252, 6.037], [7.185, 7.647, 9.853], [6.738, 5.812, 1.534], [8.989, 0.867, 3.639], [7.437, 1.125, 9.158], [6.243, 6.094, 7.64], [0.593, 9.183, 2.037], [2.919, 9.885, 0.767], [9.899, 9.246, 5.9], [9.252, 7.123, 1.068], [3.492, 6.17, 4.114], [0.858, 5.67, 5.09], [3.217, 6.177, 7.463], [9.545, 9.467, 9.196], [2.692, 3.895, 3.684]], "O": [[1.292, 6.347, 2.586], [5.892, 9.047, 7.987], [5.429, 1.431, 7.087], [5.074, 0.971, 9.747], [9.042, 5.198, 6.885], [8.082, 4.055, 3.143], [0.862, 7.412, 7.374], [6.74, 2.305, 4.76], [7.071, 3.572, 7.392], [2.993, 8.731, 3.215], [6.047, 8.24, 2.514], [9.548, 3.182, 5.268], [2.433, 8.08, 5.62], [1.936, 1.228, 2.975], [7.375, 9.004, 4.684], [1.64, 4.328, 9.312], [6.502, 1.881, 2.158], [1.397, 3.634, 6.913], [3.038, 8.816, 8.2], [9.544, 7.854, 3.873], [8.236, 5.056, 9.299], [4.333, 1.795, 3.681], [3.44, 2.502, 1.295], [6.869, 6.369, 4.155], [5.008, 8.201, 4.925], [0.04, 2.178, 8.528], [9.495, 1.564, 0.931], [8.01, 9.636, 1.415], [2.337, 6.725, 9.941], [4.249, 4.635, 8.938], [2.662, 1.946, 8.818], [8.174, 7.746, 7.465], [4.659, 7.593, 0.413]], "Si": [[4.173, 4.629, 4.447], [9.408, 0.438, 2.095], [7.676, 4.992, 7.732], [6.03, 0.654, 8.314], [6.851, 5.091, 3.093], [8.933, 9.451, 4.607], [3.537, 7.814, 4.416], [8.025, 6.095, 0.474], [2.788, 5.469, 9.045], [3.441, 1.35, 0.121], [5.977, 7.327, 1.175], [8.652, 8.55, 0.277], [2.182, 9.768, 2.263], [0.228, 7.539, 2.383], [0.216, 4.404, 6.034], [3.021, 2.433, 2.892], [6.371, 7.921, 4.092], [6.737, 7.668, 8.124], [4.691, 5.281, 7.433], [1.454, 2.983, 8.394], [5.761, 2.498, 3.421], [9.134, 1.139, 9.344], [2.487, 7.665, 7.255], [1.924, 5.445, 3.808]]}}, "structure_relaxed_by_dft": {"cubic_cell_side_angstrom": 10.001, "positions_angstrom": {"Al": [[9.636, 8.691, 7.566], [0.507, 7.457, 5.496], [6.696, 1.003, 0.771], [5.935, 2.882, 6.326], [3.171, 8.286, 9.854], [8.465, 2.607, 4.139]], "N": [[5.431, 4.167, 3.378], [4.721, 4.262, 6.042], [7.194, 7.639, 9.851], [6.73, 5.826, 1.539], [8.99, 0.862, 3.634], [7.454, 1.184, 9.138], [6.254, 6.09, 7.638], [0.586, 9.178, 2.012], [2.918, 9.884, 0.766], [9.881, 9.226, 5.896], [9.254, 7.127, 1.049], [3.476, 6.162, 4.122], [0.833, 5.653, 5.081], [3.242, 6.2, 7.489], [9.554, 9.482, 9.195], [2.677, 3.882, 3.696]], "O": [[1.294, 6.341, 2.581], [5.932, 9.06, 7.989], [5.419, 1.433, 7.09], [5.089, 0.96, 9.757], [9.05, 5.163, 6.895], [8.084, 4.068, 3.165], [0.867, 7.396, 7.372], [6.734, 2.313, 4.77], [7.078, 3.558, 7.407], [2.967, 8.705, 3.203], [6.009, 8.246, 2.503], [9.57, 3.14, 5.285], [2.42, 8.082, 5.617], [1.921, 1.217, 2.968], [7.369, 8.992, 4.673], [1.671, 4.32, 9.33], [6.494, 1.87, 2.184], [1.427, 3.652, 6.919], [2.999, 8.826, 8.193], [9.534, 7.852, 3.856], [8.236, 5.059, 9.301], [4.316, 1.801, 3.714], [3.447, 2.482, 1.316], [6.837, 6.369, 4.144], [4.995, 8.202, 4.916], [0.069, 2.191, 8.524], [9.508, 1.583, 0.94], [8.007, 9.654, 1.389], [2.346, 6.726, 9.955], [4.262, 4.629, 8.935], [2.686, 1.949, 8.821], [8.194, 7.743, 7.482], [4.681, 7.605, 0.347]], "Si": [[4.168, 4.628, 4.457], [9.401, 0.442, 2.091], [7.679, 4.985, 7.734], [6.036, 0.664, 8.31], [6.838, 5.087, 3.09], [8.934, 9.427, 4.59], [3.52, 7.805, 4.421], [8.005, 6.11, 0.461], [2.808, 5.471, 9.059], [3.447, 1.35, 0.129], [5.971, 7.333, 1.161], [8.651, 8.552, 0.269], [2.176, 9.765, 2.259], [0.226, 7.522, 2.371], [0.221, 4.38, 6.041], [3.01, 2.423, 2.911], [6.353, 7.923, 4.077], [6.747, 7.663, 8.114], [4.692, 5.288, 7.439], [1.485, 2.997, 8.394], [5.746, 2.497, 3.44], [9.16, 1.158, 9.346], [2.483, 7.663, 7.248], [1.914, 5.433, 3.808]]}}, "run_times": ["a learned potential's quench at 7 K/ps in LAMMPS, 4 melts to a run, 4 runs (399 to 402 atoms): 4,641 to 5,487 s each on 4 vCPUs (AMD EPYC).", "a learned potential's quench of 6 small cells in LAMMPS (79 atoms): 272 s on 4 vCPUs (AMD EPYC).", "r²SCAN relaxation, 6 runs (79 to 81 atoms): 16 to 166 s each on 16 vCPUs (AMD EPYC, Intel Xeon).", "r²SCAN single point, 6 runs (79 to 81 atoms): 7 to 12 s each on 16 vCPUs (AMD EPYC, Intel Xeon).", "HSE06 single point, 6 runs (79 to 81 atoms): 13 to 90 s each on 16 vCPUs (AMD EPYC, Intel Xeon)."]}